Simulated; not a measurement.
{"material": "amorphous Si₆₆La₃₄ oxide", "family": "silicate, aluminate and oxynitride glasses", "design": {"Al": 0, "Mg": 0, "Sr": 0, "La": 34, "Y": 0, "Sc": 0, "Ta": 0, "Ti": 0, "nitrogen": 0}, "nominal_atomic_percent": {"Si": 23.32, "La": 12.01, "O": 64.66}, "method": "One small cell of this glass, which a learned potential quenched from the melt. r²SCAN in the DFT code relaxed the atoms without spin, in a cell whose volume the potential had set, and HSE06 was run on the result. A gap lies between a cell's highest filled and lowest empty levels at Γ, so tail and defect states count. The formation energy is from the elements' crystals and O₂ and N₂ molecules, with no correction. The quench is many orders of magnitude faster than any real melt's, and the glass has no hydrogen or pores, so a deposited film may be denser or lighter. This composition may crystallise or unmix when it is really melted.", "check_against_measurements": "None of these values has been checked against measurements.", "atoms_in_the_cell": {"La": 10, "O": 53, "Si": 19}, "shows_crystalline_order": false, "formation_energy_ev_per_atom": -3.213, "r2scan_gap_ev": 4.265, "hse06_gap_ev": 5.665, "relaxation": {"converged": true, "steps": 8, "energy_change_ev": -0.11, "largest_force_left_ev_per_angstrom": 0.055}, "structure_from_the_learned_potential": {"cubic_cell_side_angstrom": 10.713, "positions_angstrom": {"La": [[9.688, 3.437, 9.539], [3.568, 8.75, 2.214], [6.018, 1.427, 10.597], [3.932, 4.492, 2.839], [7.459, 9.187, 5.55], [1.781, 6.277, 10.611], [0.382, 10.09, 7.293], [2.374, 1.198, 4.079], [5.211, 1.901, 6.94], [8.627, 1.564, 2.696]], "O": [[4.425, 0.78, 8.84], [0.365, 8.149, 8.459], [1.437, 9.682, 3.545], [3.767, 9.04, 8.092], [8.417, 5.565, 10.677], [5.321, 3.369, 9.031], [4.259, 0.019, 3.202], [0.919, 4.141, 6.687], [6.902, 0.239, 3.937], [1.751, 0.565, 1.052], [5.928, 1.903, 2.17], [9.144, 4.099, 6.528], [4.107, 6.277, 1.049], [8.257, 3.305, 1.032], [10.172, 6.463, 6.672], [8.575, 7.204, 8.693], [7.942, 0.091, 0.766], [4.852, 2.011, 4.6], [1.69, 8.614, 0.623], [6.401, 7.114, 10.434], [7.747, 1.898, 6.464], [2.0, 10.378, 9.364], [8.96, 5.534, 2.517], [3.551, 3.764, 7.201], [2.693, 2.751, 2.021], [3.052, 6.701, 3.564], [7.001, 6.985, 6.055], [5.407, 10.222, 6.358], [3.226, 5.134, 9.4], [10.478, 7.52, 3.388], [5.763, 7.876, 2.242], [6.434, 5.283, 1.687], [4.894, 5.817, 5.061], [0.325, 1.917, 2.713], [5.243, 5.716, 7.702], [8.713, 8.188, 0.443], [7.739, 1.721, 9.012], [9.939, 9.574, 5.025], [4.272, 9.812, 0.045], [3.843, 8.274, 5.553], [10.351, 10.172, 10.564], [10.09, 1.51, 7.888], [2.665, 3.655, 4.742], [10.615, 5.141, 4.444], [2.564, 6.004, 6.118], [6.585, 4.197, 6.12], [8.168, 3.182, 4.18], [10.658, 5.599, 9.135], [0.861, 5.566, 1.913], [9.675, 9.772, 2.386], [2.727, 10.644, 6.24], [8.49, 10.25, 7.402], [0.649, 2.867, 0.153]], "Si": [[5.678, 6.711, 1.155], [10.475, 5.935, 3.014], [4.375, 4.551, 8.483], [3.54, 6.771, 5.075], [7.939, 3.371, 5.722], [10.409, 5.004, 6.02], [2.435, 4.368, 6.154], [6.023, 5.755, 6.278], [8.003, 7.087, 10.201], [1.249, 10.069, 0.093], [8.012, 4.858, 1.408], [10.142, 6.868, 8.253], [3.673, 10.143, 9.317], [5.533, 1.012, 3.487], [1.306, 2.134, 1.413], [3.937, 9.571, 6.543], [9.104, 9.707, 0.829], [8.521, 1.109, 7.736], [10.636, 9.121, 3.612]]}}, "structure_relaxed_by_dft": {"cubic_cell_side_angstrom": 10.713, "positions_angstrom": {"La": [[9.636, 3.397, 9.572], [3.548, 8.73, 2.252], [5.93, 1.323, 10.614], [3.919, 4.497, 2.863], [7.427, 9.163, 5.469], [1.76, 6.329, 10.57], [0.349, 10.027, 7.306], [2.388, 1.185, 4.108], [5.29, 1.926, 6.973], [8.614, 1.562, 2.702]], "O": [[4.387, 0.787, 8.782], [0.348, 8.087, 8.497], [1.456, 9.676, 3.536], [3.776, 9.029, 8.095], [8.441, 5.589, 0.009], [5.304, 3.369, 9.091], [4.246, 0.038, 3.181], [0.944, 4.159, 6.694], [6.885, 0.253, 3.939], [1.761, 0.571, 1.063], [5.926, 1.892, 2.159], [9.177, 4.09, 6.446], [4.115, 6.322, 1.088], [8.262, 3.321, 1.04], [10.167, 6.457, 6.666], [8.553, 7.161, 8.696], [7.973, 0.129, 0.74], [4.843, 2.026, 4.601], [1.707, 8.635, 0.632], [6.407, 7.133, 10.478], [7.812, 1.879, 6.343], [1.994, 10.37, 9.35], [8.992, 5.531, 2.539], [3.579, 3.768, 7.209], [2.67, 2.785, 1.995], [3.072, 6.675, 3.608], [7.02, 6.963, 6.074], [5.383, 10.25, 6.337], [3.222, 5.152, 9.411], [10.494, 7.536, 3.371], [5.772, 7.915, 2.276], [6.454, 5.315, 1.726], [4.904, 5.787, 5.112], [0.341, 1.886, 2.769], [5.274, 5.706, 7.75], [8.729, 8.216, 0.407], [7.558, 1.634, 8.864], [9.941, 9.591, 4.996], [4.304, 9.87, 0.026], [3.875, 8.281, 5.542], [10.372, 10.194, 10.541], [10.033, 1.496, 7.931], [2.666, 3.676, 4.753], [10.704, 5.154, 4.429], [2.576, 6.024, 6.166], [6.618, 4.183, 6.17], [8.092, 3.264, 4.107], [10.633, 5.542, 9.124], [0.886, 5.592, 1.887], [9.698, 9.797, 2.361], [2.677, 10.591, 6.243], [8.501, 10.222, 7.307], [0.551, 2.82, 0.199]], "Si": [[5.688, 6.74, 1.203], [10.509, 5.951, 3.005], [4.376, 4.55, 8.52], [3.566, 6.76, 5.115], [7.953, 3.385, 5.658], [10.444, 5.008, 5.999], [2.466, 4.387, 6.173], [6.045, 5.74, 6.319], [8.0, 7.085, 10.214], [1.266, 10.085, 0.092], [8.022, 4.87, 1.439], [10.112, 6.813, 8.258], [3.668, 10.147, 9.296], [5.518, 1.029, 3.487], [1.278, 2.122, 1.45], [3.93, 9.57, 6.55], [9.128, 9.732, 0.806], [8.487, 1.081, 7.668], [10.651, 9.137, 3.591]]}}, "run_times": ["a learned potential's quench at 7 K/ps in LAMMPS, 4 melts to a run, 4 runs (399 atoms): 3,177 to 3,825 s each on 4 vCPUs (AMD EPYC).", "a learned potential's quench of 6 small cells in LAMMPS (82 atoms): 244 s on 4 vCPUs (AMD EPYC).", "r²SCAN relaxation, 6 runs (82 atoms): 22 to 62 s each on 16 vCPUs (AMD EPYC).", "r²SCAN single point, 6 runs (82 atoms): 7 to 12 s each on 16 vCPUs (AMD EPYC).", "HSE06 single point, 6 runs (82 atoms): 16 to 23 s each on 16 vCPUs (AMD EPYC)."]}